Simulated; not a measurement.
{"formula": "ScSiTe3", "space_group": "P-31m", "property": "Seebeck coefficient against doping and temperature", "of": {"carriers": "holes"}, "method": {"name": "Boltzmann equation at a constant relaxation time, on HSE06's bands with spin–orbit coupling, as our own script fitted them to its levels and r²SCAN's", "program": "The DFT code and BoltzTraP2 26.3.1", "known_error": "In our tests on 16 doped crystals with gaps under 1 eV in r²SCAN, it missed 66 measured coefficients by 20 μV/K in the median, and nine in ten by under 70."}, "notes": ["BoltzTraP2 interpolated the bands from 332 k-points that symmetry leaves distinct, and misses further points near the edges by about 1 meV.", "Each mass is that of one parabolic band with as many holes and the same conductivity or Seebeck coefficient. Those are of the holes alone, and count the undoped crystal's own among them.", "The values without an axis are for grains of all orientations side by side.", "While one sign of carrier conducts, the coefficient depends on how the relaxation time changes with energy, and not on its length. The second set of values has scattering in proportion to the density of states, which in doped crystals missed measurements by more, nearly always falling short, and sometimes had the wrong sign.", "The highest power factor is sought among the dopings of 10¹⁷ to 10²¹ per cm³ that give the coefficient the carriers' own sign, and leave the Fermi level within 0.5 eV of the gap.", "Doping only moves the Fermi level in the static crystal's bands, which is crude at 10²¹ per cm³. Phonon drag and polarons are left out, and whether the crystal can be so doped or so heated isn't calculated.", "The remaining notes are on the crystal's structure and ground state.", "Without spin–orbit coupling, a narrow gap in r²SCAN+rVV10 of a compound of Sb, Te, Hg or Tl can be too wide as well as too narrow.", "With spin–orbit coupling a gap in r²SCAN+rVV10 is usually too narrow, so it needn't be nearer the real one than the gap without."], "caution": "Some of these results are doubtful; see the notes after them.", "structure": {"cell": {"a": 7.023, "c": 7.161}, "sites": [["Sc", "2c", "1/3", "2/3", 0], ["Si", "2e", 0, 0, 0.1596], ["Te", "6k", 0.3433, 0, 0.2591]], "relaxed_in": "r²SCAN+rVV10", "starting_structure": "a guess, made by putting other elements into another crystal's structure, and relaxing or resizing it with learned potentials"}, "values": {"net_doping_per_cm3": [1e+18, 1e+19, 1e+20, 1e+21], "seebeck_coefficient_microvolt_per_K": {"300 K": [420, 235, 105, 26], "600 K": [544, 349, 174, 54], "900 K": [528, 411, 224, 78]}, "seebeck_coefficient_with_scattering_by_density_of_states_microvolt_per_K": {"300 K": [338, 153, 47, -9], "600 K": [452, 259, 102, -4], "900 K": [490, 325, 147, 10]}, "seebeck_coefficient_by_axis_microvolt_per_K": {"a": {"300 K": [417, 231, 101, 20], "600 K": [537, 342, 167, 42], "900 K": [510, 401, 214, 65]}, "c": {"300 K": [488, 303, 146, 49], "600 K": [615, 418, 228, 94], "900 K": [661, 479, 285, 121]}}, "conductivity_over_relaxation_time_1e18_per_ohm_m_s": {"300 K": [0.076, 0.73, 6.0, 37], "600 K": [0.061, 0.6, 5.5, 35], "900 K": [0.058, 0.51, 4.8, 32]}, "conductivity_over_relaxation_time_by_axis_1e18_per_ohm_m_s": {"a": {"300 K": [0.11, 1.0, 8.1, 44], "600 K": [0.083, 0.82, 7.2, 41], "900 K": [0.077, 0.67, 6.2, 37]}, "c": {"300 K": [0.012, 0.12, 1.7, 24], "600 K": [0.017, 0.17, 1.9, 24], "900 K": [0.021, 0.2, 2.1, 23]}}, "undoped_seebeck_coefficient_microvolt_per_K": {"600 K": 139, "900 K": 83}, "undoped_seebeck_coefficient_with_scattering_by_density_of_states_microvolt_per_K": {"600 K": 547, "900 K": 338}, "undoped_seebeck_coefficient_by_axis_microvolt_per_K": {"a": {"600 K": 100, "900 K": 33}, "c": {"600 K": 732, "900 K": 656}}, "undoped_conductivity_over_relaxation_time_1e18_per_ohm_m_s": {"600 K": 0.00061, "900 K": 0.026}, "undoped_conductivity_over_relaxation_time_by_axis_1e18_per_ohm_m_s": {"a": {"600 K": 0.00086, "900 K": 0.035}, "c": {"600 K": 0.00012, "900 K": 0.0061}}, "undoped_carriers_of_each_sign_per_cm3": {"600 K": 5900000000000000.0, "900 K": 2.9e+17}, "fermi_level_below_the_valence_band_top_eV": {"300 K": [-0.06, 0.01, 0.11, 0.37], "600 K": [-0.19, -0.07, 0.08, 0.35], "900 K": [-0.34, -0.17, 0.03, 0.32]}, "conductivity_mass_in_electron_masses": {"300 K": [0.37, 0.39, 0.47, 0.76], "600 K": [0.46, 0.47, 0.52, 0.8], "900 K": [0.55, 0.55, 0.59, 0.87]}, "seebeck_mass_in_electron_masses": {"300 K": [0.57, 0.6, 0.82, 0.87], "600 K": [0.74, 0.75, 0.83, 0.91], "900 K": [0.82, 0.82, 0.85, 0.9]}, "highest_power_factor_over_relaxation_time_1e10_W_per_m_K2_s": {"300 K": 6.6, "600 K": 17, "900 K": 28}, "doping_at_that_power_factor_per_cm3": {"300 K": 1e+20, "600 K": 2e+20, "900 K": 3e+20}, "seebeck_coefficient_at_that_power_factor_microvolt_per_K": {"300 K": 100, "600 K": 142, "900 K": 155}, "gap_of_these_bands_eV": 0.97}, "ground_state": {"method": "r²SCAN+rVV10", "program": "dft", "energy_above_hull_meV_per_atom": 0, "magnetic_order": "none"}, "notes_on_the_results": {"notes": ["The bands are r²SCAN's, corrected by a fit to HSE06's own levels at 37 k-points. Near the edges the fit misses a point that is left out of it by about 2 meV, on average.", "The bands have a gap of 0.97 eV, against a gap of 0.60 eV in r²SCAN with spin–orbit coupling.", "Within 0.3 eV of their top, the valence bands have maxima at Γ (one valley) and at Γ (one valley, 0.08 eV lower).", "The undoped crystal's own electrons and holes change the coefficient by 10 μV/K or more up to 10¹⁸ per cm³ at 900 K, and the second set's often at heavier doping and lower temperature too. Those values hang on the gap, and on giving electrons and holes the same relaxation time.", "The undoped values hang on the gap, and the coefficient above all on the assumption that electrons and holes have the same relaxation time. At 600 K they hold only for a perfect crystal, since a real one's defects can outnumber so few carriers. At 300 K the gap is too wide for the sums to give them."]}, "run_times": {"this_property": ["r²SCAN single point, 2 runs (10 atoms): 10 s (150 k-points) and 14 s (4×4×4 k-mesh) on 4 vCPUs.", "r²SCAN single point with band energies (10 atoms, 81 k-points, bands at 66 k-points): 8 s on 16 vCPUs (AMD EPYC).", "r²SCAN single point with band energies, 3 runs (10 atoms, 81 k-points): from 14 s (bands at 12 k-points) to 22 s (bands at 35 k-points) on 4 vCPUs, summing to 51 s.", "r²SCAN+SOC single point with band energies, 8 runs (10 atoms, 4×4×4 k-mesh): from 9 s (bands at 4 k-points) to 36 s (bands at 87 k-points) on 16 vCPUs (AMD EPYC), summing to 3.1 min.", "Gaussian-process model of a hybrid's correction to the bands, 3 runs: 1 s each on 4 vCPUs (AMD EPYC), summing to 3 s.", "HSE06+SOC single point with band energies, 3 runs (10 atoms, 3×3×3 k-mesh, light settings): from 84 s (bands at 9 k-points) to 93 s (bands at 12 k-points) on 32 vCPUs (AMD EPYC), summing to 4.4 min.", "BoltzTraP2, band interpolation and Boltzmann transport (10 atoms, 7 bands, 332 irreducible k-points): 2 s on 4 vCPUs (AMD EPYC).", "BoltzTraP2, band interpolation and search for valleys (10 atoms, 7 bands, 332 irreducible k-points): 2 s on 4 vCPUs (AMD EPYC).", "Together these used 3.3 vCPU-hours."]}}